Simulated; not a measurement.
{"formula": "La8GeSe7", "space_group": "Fm-3m", "property": "plasma frequency and Fermi velocity", "method": {"name": "r²SCAN+rVV10", "program": "The DFT code and BoltzTraP2 26.3.1", "known_error": "In our tests on 28 metals, its plasma frequencies missed the measured ones by 13% in the median and were mostly too high, most of all in the magnets Fe and FeSn, at 1.7 and 2.6 times the measured."}, "notes": ["BoltzTraP2 interpolated the bands from 2024 irreducible k-points. The sums over the Fermi surface are at 300 K, without spin–orbit coupling. The plasma frequency is Drude's, unscreened. All electrons are taken to have one mean free path λ, which isn't calculated. Correlations that make electrons heavier are left out."], "values": {"plasma_frequency_eV": 4.04, "rms_fermi_velocity_1e5_m_per_s": 6.04, "resistivity_times_mean_free_path_1e-16_ohm_m2": 19.1}, "structure": {"cell": {"a": 12.213}, "sites": [["La", "8c", 0.25, 0.25, 0.25], ["La", "24e", 0.2461, 0, 0], ["Ge", "4a", 0, 0, 0], ["Se", "4b", 0.5, 0.5, 0.5], ["Se", "24d", 0, 0.25, 0.25]], "relaxed_in": "r²SCAN+rVV10", "starting_structure": "a guess, made by putting other elements into another crystal's structure, and relaxing or resizing it with learned potentials"}, "ground_state": {"method": "r²SCAN+rVV10", "program": "dft", "energy_above_hull_meV_per_atom": 1, "magnetic_order": "none"}, "notes_on_the_results": {"notes": ["On their own k-mesh, these sums have 0.49 states per eV and atom at the Fermi level."]}, "run_times": {"this_property": ["r²SCAN+rVV10 single point with band energies, 14 runs (16 atoms, 5×5×5 k-mesh): from 8 s (bands at 16 k-points) to 95 s (bands at 1,012 k-points) on 16 vCPUs (AMD EPYC), summing to 11 min.", "BoltzTraP2, band interpolation and Boltzmann transport, 7 runs (16 atoms, 8 bands): from 5 s (16 irreducible k-points) to 67 s (2,024 irreducible k-points) on 4 vCPUs (AMD EPYC), summing to 1.9 min.", "Together these used 3.0 vCPU-hours."]}}